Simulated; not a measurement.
{"property": "how strain changes a point defect's energies", "host": "zinc-blende CdTe", "formula": "CdTe", "defect": "As on a site of Te paired with an interstitial H", "symbol": "As_Te–H_i", "method": "Plane-wave PAW DFT, in a supercell of 256 sites with one k-point away from Γ, Gaussian smearing of 0.01 eV and no symmetry, at 0 K and without vibrations, dispersion or spin–orbit coupling. Each charge starts from its own lowest site, structure and spin, which a search of many sites, rebonded shapes and random moves had found in r²SCAN and HSE06, without strain and with an older build. HSE06 relaxed the atoms to 0.005 eV/Å without strain, and to 0.01 at each strain of the series. DD-r²SCAN and r²SCAN each moved the atoms again, without strain. Each method has its own lattice and elastic constants, and its cutoff's middle is 510 eV in HSE06, 570 eV in DD-r²SCAN and 570 eV in r²SCAN. DD-r²SCAN is a dielectric-dependent global hybrid on r²SCAN, whose 13.3% of exact exchange is the inverse of r²SCAN's optical permittivity. Each relaxed cell was searched for lower electronic states. A strained one starts from the unstrained structure and magnetic order, so another form may come lower under strain. Dipoles come from the stress less the perfect supercell's, averaged over the defect's own symmetry.", "known_error": "Against measurements, and as a share of their mean size, HSE06 missed the volumes of 12 dopants in Si, Ge, GaAs and diamond by 20% on average, the pressure shifts of 16 levels in Si, Ge, GaAs and InP by 19%, and the traceless dipoles of 6 defects in Si and diamond by 26%, with every clear sign right. Most of those levels' shifts are largely the band's own. No other host was checked, and so no oxide or nitride.", "definitions": "Strain and stress are positive in tension. The conventional cell's a lies along x and its b in the plane of x and y, and tensors are listed as xx, yy, zz, yz, xz and xy. The elastic dipole is minus the formation energy's slope in the strain, with the atoms' chemical potentials fixed. The relaxation volume is that energy's slope in the pressure, where 1 Å³ is 6.24 meV/GPa. It's the crystal's change of volume at a fixed number of sites. An atom's listed neighbours are only its nearest, and may leave out bonds that are over about a tenth longer. Under biaxial strain the crystal is a film on the named plane with a free face, and under uniaxial stress a bar along the named direction with free sides, both by linear elasticity. Slopes are for the printed orientation under each equivalent plane or direction. The series takes at each sign the one that lowers the energy most, as if the defect could turn.", "notes": [], "host_crystal": {"space_group": "F-43m", "a_b_c_Å": {"HSE06": [6.564, 6.564, 6.564], "DD-r²SCAN": [6.542, 6.542, 6.542], "r²SCAN": [6.557, 6.557, 6.557]}, "volume_per_atom_Å3": {"HSE06": 35.35, "DD-r²SCAN": 34.99, "r²SCAN": 35.25}, "bulk_modulus_GPa": {"HSE06": 40, "DD-r²SCAN": 42, "r²SCAN": 40}, "elastic_constants_in_HSE06_GPa": {"C11": 52, "C12": 33, "C44": 20}, "band_gap_eV": {"HSE06": 1.5, "DD-r²SCAN": 1.83, "r²SCAN": 1.17}, "gap_under_pressure_meV_per_GPa": {"HSE06": 86.0, "DD-r²SCAN": 83.1, "r²SCAN": 79.6}}, "states": [{"charge": 0, "net_spin_μB": 0, "structure_in_HSE06": {"point_group_within_0.04_Å": "3m", "in_words": "One As has 1 H at 1.53 Å and 3 Cd at 2.63 Å, and lies 0.36 Å from a site of Te, which in the perfect crystal has 4 neighbours at a mean 2.84 Å. One H lies between the sites, with 1 As at 1.53 Å. The host's other largest moves are Cd by 0.53 Å.", "nearest_atoms_Å": ["As 0.44 -0.44 0.44", "H -0.44 0.44 -0.44", "Cd -1.71 1.71 -1.71", "Cd 1.82 -1.82 -1.32", "Cd -1.32 -1.82 1.82", "Cd 1.82 1.32 1.82"]}, "Bader_charges_and_volumes_in_HSE06": "As -0.26 e and 32.8 Å³; H -0.32 e and 9.9 Å³; the perfect host's Cd +0.63 e and 24.9 Å³; the perfect host's Te -0.63 e and 45.7 Å³", "elastic_dipole_eV": {"HSE06": [0.5, 0.5, 0.5, -0.3, 0.3, -0.3], "DD-r²SCAN": [0.3, 0.3, 0.3, -0.2, 0.2, -0.2], "r²SCAN": [0.2, 0.2, 0.2, -0.2, 0.2, -0.2]}, "relaxation_volume_Å3": {"HSE06": 2.0, "DD-r²SCAN": 1.1, "r²SCAN": 0.8}, "slopes_of_the_formation_energy": {"meV_per_%_of_biaxial_strain": {"(0 0 1), (0 1 0), (1 0 0)": {"HSE06": -4, "DD-r²SCAN": -2, "r²SCAN": -1}}, "meV_per_%_of_strain_under_uniaxial_stress": {"[1 1 0], [1 0 -1], [0 1 1]": {"HSE06": 2, "DD-r²SCAN": 1, "r²SCAN": 1}, "[1 -1 0], [0 1 -1], [1 0 1]": {"HSE06": -5, "DD-r²SCAN": -3, "r²SCAN": -2}}}}], "agreement_of_the_methods": "Each of the defect's volumes and slopes has 3 methods. Of the 1 that aren't close to zero, they agree on every sign, and their range is a median 59% of the largest size.", "series_in_HSE06": {"hydrostatic_pressure": {"volume_change_%": [-1.5, 0.0, 1.5], "pressure_GPa": [0.61, 0.0, -0.57], "band_gap_eV": [1.553, 1.501, 1.45], "charge_0": {"change_in_formation_energy_meV": [7, 0, -8], "mean_distance_from_As_to_its_1_nearest_H_Å": [1.529, 1.532, 1.533], "mean_distance_from_H_to_its_1_nearest_As_Å": [1.529, 1.532, 1.533]}}, "biaxial_strain_on_(0 0 1)_unless_another_is_named": {"strain_%": [-2.0, -1.0, 0.0, 1.0, 2.0], "stress_GPa": [-0.88, -0.43, 0.0, 0.41, 0.79], "volume_change_per_unit_strain": 0.7, "band_gap_eV": [1.487, 1.497, 1.501, 1.428, 1.357], "charge_0": {"change_in_formation_energy_meV": [0, 2, 0, -5, -12], "mean_distance_from_As_to_its_1_nearest_H_Å": [1.53, 1.531, 1.532, 1.532, 1.533], "mean_distance_from_H_to_its_1_nearest_As_Å": [1.53, 1.531, 1.532, 1.532, 1.533]}}, "uniaxial_stress_along_[1 1 0]_unless_another_is_named": {"strain_%": [-1.0, 0.0, 1.0], "stress_GPa": [-0.42, 0.0, 0.41], "volume_change_per_unit_strain": 0.35, "band_gap_eV": [1.472, 1.501, 1.465], "charge_0": {"direction": ["[1 1 0]", null, "[1 -1 0]"], "change_in_formation_energy_meV": [-1, 0, -7], "mean_distance_from_As_to_its_1_nearest_H_Å": [1.532, 1.532, 1.532], "mean_distance_from_H_to_its_1_nearest_As_Å": [1.532, 1.532, 1.532]}}}, "run_times": ["HSE06 relaxation and search for lower states of the perfect supercell, in the DFT code (256 atoms): 231 s on one H200.", "HSE06 relaxation and search for lower states, in the DFT code (257 atoms): 307 s on one H100.", "HSE06 relaxations and searches for lower states under strain of the perfect supercell, in the DFT code, 4 runs (256 atoms): 427 to 849 s each on one H200.", "HSE06 relaxations and searches for lower states under strain, in the DFT code (257 atoms): 2,369 s on one H100.", "DD-r²SCAN relaxation and search for lower states of the perfect supercell, in the DFT code (256 atoms): 334 s on one H200.", "DD-r²SCAN relaxation and search for lower states, in the DFT code (257 atoms): 443 s on one H100.", "r²SCAN relaxation and search for lower states of the perfect supercell, in the DFT code (256 atoms): 602 s on 32 vCPUs (AMD EPYC).", "r²SCAN relaxation and search for lower states, in the DFT code, in which at least one calculation stopped for want of memory (257 atoms): 2,056 s on 32 vCPUs (AMD EPYC 9755).", "r²SCAN relaxation and search for lower states, in the DFT code (257 atoms): 908 s on 32 vCPUs (AMD EPYC)."]}